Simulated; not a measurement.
{"series": "Adsorption of the compounds MF6 on Si₀.₅Ge₀.₅(100), with OH on each dimer's Si and H on its Ge, on alternate sides of the row", "what_changes": "the central atom M", "about": "These values are gathered from the members' own records, and the series may have further members that aren't given here. A pair of members is compared in the methods that have both. The methods disagree on it if two put it in opposite orders, each by more than any stated margin, and it's otherwise too close to tell if one is within that margin. Signs are counted likewise. A percentage is null where the mean size is within the margin. Agreement between methods doesn't show that they're right.", "quantities": [{"quantity": "adsorption energy, in eV", "methods_and_checks": ["Plane-wave PAW DFT, with one adsorbate in a periodic slab's cell. A learned potential proposed the poses, r²SCAN+rVV10 relaxed the best, and the other functionals took its lowest structure, which they relaxed again on metals and left as it was elsewhere, so another form may be lower in them. Each value is for the lowest structure found in which the adsorbate stays whole, counted from the clean slab and the free adsorbate, and is negative for binding. A member that reacted in every start, or in effect in its lowest structure, is missing. Reactions weren't searched for and no barrier was calculated, so a member with no remark on a lower product may be only metastable too. Members can also differ in their cell, as each one's coverage shows, and unlike surfaces in their slab's thickness and in how fully they're ended."], "members": [{"member": "SF6", "note": "0.8 per nm²; hydrogen-bonded; the search also met a lower product of a reaction, at -3.32 eV in r²SCAN+rVV10; its class is unchecked against measurements", "r²SCAN+rVV10": -0.27, "rev-vdW-DF2": -0.2, "RPBE-D3": -0.18, "HSE06-D3": -0.24, "ωB97M-V": -0.26}, {"member": "MoF6", "note": "0.8 per nm²; hydrogen-bonded; on a denser k-mesh than usual; this state may have a partly filled band, so its energy may depend more than usual on the coverage; the search also met a lower product of a reaction, at -1.43 eV in r²SCAN+rVV10; its class is unchecked against measurements; its own record has a doubt", "r²SCAN+rVV10": -0.96, "rev-vdW-DF2": -0.88, "RPBE-D3": -0.88}, {"member": "WF6", "note": "0.8 per nm²; W bonded to the surface's O at 2.21 Å, hydrogen-bonded, reaching below the outermost atoms; its class is unchecked against measurements", "r²SCAN+rVV10": -0.65, "rev-vdW-DF2": -0.39, "RPBE-D3": -0.2, "HSE06-D3": -0.59, "ωB97M-V": -0.65}], "agreement": {"margin": 0.05, "all methods": {"on_each_member's_sign": {"agree": 3, "disagree": 0}, "on_each_pair's_order": {"agree": 2, "disagree": 0, "too_close_to_tell": 1}}, "rev-vdW-DF2 against r²SCAN+rVV10": {"on_each_member's_sign": {"agree": 3, "disagree": 0}, "on_each_pair's_order": {"agree": 3, "disagree": 0}, "mean_difference": 0.137, "mean_absolute_difference_as_percent_of_the_mean_size": 21.8, "mean_absolute_difference_in_changes_between_members_as_percent_of_their_mean_size": 27.5}, "RPBE-D3 against r²SCAN+rVV10": {"on_each_member's_sign": {"agree": 3, "disagree": 0}, "on_each_pair's_order": {"agree": 2, "disagree": 0, "too_close_to_tell": 1}, "mean_difference": 0.207, "mean_absolute_difference_as_percent_of_the_mean_size": 33.0, "mean_absolute_difference_in_changes_between_members_as_percent_of_their_mean_size": 53.6}, "HSE06-D3 against r²SCAN+rVV10": {"on_each_member's_sign": {"agree": 2, "disagree": 0}, "on_each_pair's_order": {"agree": 1, "disagree": 0}, "mean_difference": 0.045, "mean_absolute_difference_as_percent_of_the_mean_size": 9.8, "mean_absolute_difference_in_changes_between_members_as_percent_of_their_mean_size": 7.9}, "ωB97M-V against r²SCAN+rVV10": {"on_each_member's_sign": {"agree": 2, "disagree": 0}, "on_each_pair's_order": {"agree": 1, "disagree": 0}, "mean_difference": 0.005, "mean_absolute_difference_as_percent_of_the_mean_size": 1.1, "mean_absolute_difference_in_changes_between_members_as_percent_of_their_mean_size": 2.6}}}]}